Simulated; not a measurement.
{"property": "local vibrational modes of a defect", "host": "α-Al₂O₃", "formula": "Al2O3", "defect": "C on a site of Al paired with a vacancy of Al", "symbol": "C_Al–v_Al", "charge": "-3", "space_group_of_the_host": "R-3c", "series": ["Local modes of C on a site of Al paired with another defect, in α-Al₂O₃", "Local modes of C_Al–v_Al in α-Al₂O₃, by charge", "Local modes of C_Al–v_Al(-3) across hosts"], "method": "Every value is calculated by DFT, and not measured, in the plane-wave PAW program VASP 6.6.1, and is in the meta-GGA r²SCAN unless it's under another method's name. The cell has 80 sites, on the lattice of r²SCAN in our DFT code, with one mean-value k-point, a cutoff of 500 eV and the PAW files Al, C_GW_new and O_GW_new. Its charge has a uniform background, and its forces no correction for that. Each run began with a rough one in PBEsol, from neutral atoms, whose mismatch in charge can set off a BRMIX warning there. The form and spin that it starts from were the lowest at this charge in HSE06, in a search of many sites, shapes and spins in our DFT code, on an earlier build, in which this charge is stable for some Fermi levels. That leaves out states whose carrier spreads into the host's bands. Such a search misses a lower form in about 4% of cases. r²SCAN relaxed that start, and moved the light atom (C#1) by ±0.02 Å along three axes. The other force constants began as the perfect supercell's in r²SCAN, with guessed springs for new bonds. Those that a local mode needs were then calculated, by further moves along it, until at least 95% of it lay along calculated moves. That analysis is by our own code. To compare methods, the screened hybrid HSE06 and the GGAs PBEsol and RPBE were each set to relax the defect in that cell, and to move it there along the highest of those modes, up to three (only the highest of a degenerate set), allowing for a small change in their shape. All keep that one lattice. Each method's own would change its values. There is no dispersion term, spin–orbit coupling, temperature or zero-point expansion of the lattice.", "lab_check": "For modes of heavier atoms, r²SCAN passed a check against 45 measured lines in semiconductors, with none in an oxide. It found no mode for one. Its harmonic values of the rest were 2.0% off on average and 9% at worst, and its changes between defects in one host were 8% off, with the right sign in 269 of the 270 that were over 3%. HSE06 was about 2% off, and PBEsol and RPBE 3 to 4% too low. Over both H and heavier atoms, 45 isotope shifts were 4.6% off. Most of the measured lines were read in abstracts, reviews and tables, and no mode in a gap of the host's bands was among them.", "known_error": "In 95 defects in oxides, nitrides and other crystals with wide gaps, a cell of about twice this size changed local modes by 0.5% on average and 2.6% at most, but for one that relaxed otherwise. A 2×2×2 k-mesh changed those of about 120 defects by 0.2% on average and 3% at most. Harder PAW files at 950 eV changed 115 defects' modes by 0.5% on average and 7% at most. Moving every atom changed three defects' by at most 0.2%. A mode near a band's edge can count as local in one cell and not in another, and one can be missed if it's weakly localised, above all in a gap, or if it lies mostly on a displaced neighbour. Under 1,000 cm⁻¹ HSE06's values, which come from its forces, are now and then rough. ", "definitions": "A local mode here lies outside the perfect crystal's phonon bands (over 1% above their top, or in a gap and 2.5% clear of them), and has at least 30% of its kinetic energy on the light atoms and their neighbours. The defect's other atoms may have modes of their own, which are given apart, and only where they were calculated and lie over 2% above the bands. The point group is that of the atoms within about 3 Å of the defect, to 0.05 Å. Modes that it makes degenerate are given as one, at their mean, since the cell's shape and its k-points can split them, and can lower the point group too. Wavenumbers are harmonic unless they're called anharmonic, and are for each element's commonest isotope. Whether a mode shows in infrared absorption or Raman scattering isn't calculated. A light atom's force constants and own wavenumbers are with every other atom held, along its three principal axes, and aren't lines of a spectrum. Its quartiles are those of the wavenumbers among which its kinetic energy along that axis is shared once all atoms move. Inside the host's bands these are rough, since they rest mostly on the perfect crystal's force constants, and are no sharp lines. A small v is a vacancy.", "structure_in_r²SCAN": {"shape": "One Al lies between the sites, with 6 O at 1.90 to 1.93 Å. One C lies 0.99 Å from a 6-fold site of Al, with 3 O at 1.39 Å. A 6-fold site of Al is empty, 1.96 Å from the Al and 1.66 Å from the C. A 6-fold site of Al is empty, 1.89 Å from the Al and 5.50 Å from the C. The two empty sites are 3.85 Å apart. Those two atoms are 3.62 Å apart.", "point_group": "C3", "atoms_Å": {"C#1": "0.000 0.000 0.000", "O#2": "-1.346 0.029 0.334", "O#3": "0.648 -1.179 0.335", "O#4": "0.698 1.152 0.334", "Al#5": "0.001 0.000 3.616"}, "largest_force_left_eV/Å": 0.006}, "electrons_in_r²SCAN": {"net_spin_μB": 1, "moments_in_the_atoms'_spheres_μB": {"C#1": 0.53, "O#2": 0.06, "O#3": 0.06, "O#4": 0.06}, "least_gap_within_one_spin_at_the_k_point_eV": 4.61, "energies_of_other_net_spins_above_it_unrelaxed_eV": {"3 μB": 7.27}}, "top_of_the_host's_phonon_bands_in_r²SCAN": "877 cm⁻¹, from the force constants of a perfect cell of 190 sites. Those lack the long-range field of the longest longitudinal optical waves, which may lie higher, or in a gap. Without that field a gap among the optical bands can also close, and a mode in it then isn't listed.", "local_modes": [{"r²SCAN_wavenumber_cm⁻¹": 1133, "degeneracy": 2, "split_in_this_cell_into_cm⁻¹": [1135, 1132], "lies": "29% above the host's phonon bands", "shares_of_its_kinetic_energy": {"C#1": 0.71, "O#3": 0.08, "O#2": 0.08, "O#4": 0.08}, "isotopes_in_r²SCAN": [{"change": "¹³C in place of ¹²C at C#1", "wavenumber_cm⁻¹": 1102, "shift_cm⁻¹": -31.5}], "by_method_cm⁻¹": {"r²SCAN": 1135, "HSE06": 1188, "PBEsol": 1140, "RPBE": 1123, "r²SCAN on a shifted 2×2×2 k-mesh": 1134}, "methods'_range_as_%_of_their_mean": 5.7}, {"r²SCAN_wavenumber_cm⁻¹": 961, "degeneracy": 1, "lies": "10% above the host's phonon bands", "shares_of_its_kinetic_energy": {"O#4": 0.26, "O#2": 0.26, "O#3": 0.26, "C#1": 0.17}, "moves_for_a_longest_of_1": {"C#1": "0.00 -0.02 -0.93", "O#2": "-0.95 -0.05 0.30", "O#3": "0.52 -0.79 0.30", "O#4": "0.42 0.85 0.31"}, "changes_of_bonds_with_those_moves": {"C#1–O#3": 1.2, "C#1–O#2": 1.22, "C#1–O#4": 1.23}, "isotopes_in_r²SCAN": [{"change": "¹³C in place of ¹²C at C#1", "wavenumber_cm⁻¹": 955, "shift_cm⁻¹": -5.9}], "by_method_cm⁻¹": {"r²SCAN": 961, "HSE06": 988, "PBEsol": 946, "RPBE": 944, "r²SCAN on a shifted 2×2×2 k-mesh": 961}, "methods'_range_as_%_of_their_mean": 4.6}], "light_atoms_in_r²SCAN": [{"atom": "C#1", "neighbours_Å": {"O#3": 1.387, "O#2": 1.387, "O#4": 1.388}, "principal_axes": [{"axis": "0.65 -0.76 0.00", "force_constant_eV/Å²": 43.2, "own_wavenumber_cm⁻¹": 990, "quartiles_cm⁻¹": [630, 1130, 1130]}, {"axis": "-0.76 -0.65 0.00", "force_constant_eV/Å²": 43.0, "own_wavenumber_cm⁻¹": 988, "quartiles_cm⁻¹": [620, 1130, 1130]}, {"axis": "0.00 0.00 1.00", "force_constant_eV/Å²": 19.3, "own_wavenumber_cm⁻¹": 662, "quartiles_cm⁻¹": [500, 600, 750]}]}], "bonds_by_method_Å": {"mean from C#1 to O#3, O#2 and O#4": {"r²SCAN": 1.387, "HSE06": 1.378, "PBEsol": 1.385, "RPBE": 1.391, "r²SCAN on a shifted 2×2×2 k-mesh": 1.387}}, "host_crystal": {"primitive_cell_Å": ["-4.7596 0.0000 0.0000", "2.3798 -4.1219 0.0000", "-2.3798 1.3740 4.3321"], "supercell_matrices": {"80 sites": [[-2, -2, 0], [-2, 0, 0], [0, 0, -2]]}}, "run_times": ["r²SCAN relaxation, force constants and local modes, in VASP, in the small cell (79 atoms): 1,964 s on 16 vCPUs (AMD EPYC).", "HSE06 relaxation and displacements, in VASP, in the small cell (79 atoms): 1,984 s on 32 vCPUs (AMD EPYC).", "PBEsol relaxation and displacements, in VASP, in the small cell (79 atoms): 497 s on 16 vCPUs (AMD EPYC).", "RPBE relaxation and displacements, in VASP, in the small cell (79 atoms): 448 s on 16 vCPUs (Intel Xeon).", "r²SCAN relaxation and displacements, in VASP, in the small cell, on a 2×2×2 k-mesh (79 atoms): 2,043 s on 16 vCPUs (AMD EPYC).", "r²SCAN single point at another spin, in VASP, in the small cell (79 atoms): 630 s on 16 vCPUs (Intel Xeon)."]}